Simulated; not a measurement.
{"formula": "Gd2GeAt2", "space_group": "P-3m1", "property": "Bader charges", "method": {"name": "r²SCAN+rVV10, with Bader's analysis of the density", "program": "our DFT code", "known_error": "In our tests on over 100 crystals, our DFT code's and VASP's mean charges of an element differed by 0.01 e in the median, and by about 0.3 e at most, in perchlorates, where our DFT code's match a calculation with all the electrons."}, "notes": ["A Bader charge is not an oxidation state: in a salt it's usually smaller, and in an alloy it also counts how the atoms share the space.", "Our own script averages the atoms' charges, and gives any maximum of the density on a bond between two like atoms of a non-metal or metalloid to those atoms.", "The values leave out spin–orbit coupling.", "The remaining notes are on the crystal's structure and ground state.", "Nearly all the compounds of At from which the hull is built are copies of like elements' compounds, so a missing competing phase is likelier than usual.", "Spin–orbit coupling, left out unless a result names it, is strong in At. In our r²SCAN tests it raised four astatides' formation energies by 0.2 eV per At atom, lowered KAtF₄'s by as much, and narrowed the astatides' gaps by up to 0.9 eV.", "With spin–orbit coupling a gap in r²SCAN+rVV10 is usually too narrow, so it needn't be nearer the real one than the gap without.", "r²SCAN+rVV10 can choose the wrong magnetic order, or give one to a crystal that really has none."], "caution": "The crystal's structure or ground state is in some doubt; see the notes after the results.", "values": {"mean_charges_e": {"Gd": 1.63, "Ge": -1.97, "At": -0.65}, "mean_basin_volumes_Å3": {"Gd": 19.3, "Ge": 35.5, "At": 49.7}}, "structure": {"cell": {"a": 4.287, "c": 10.907}, "sites": [["Gd", "2d", "1/3", "2/3", 0.1436], ["Ge", "1a", 0, 0, 0], ["At", "2d", "1/3", "2/3", 0.6614]], "relaxed_in": "r²SCAN+rVV10", "starting_structure": "a guess, made by putting other elements into another crystal's structure, with its cell estimated from like compounds, by learned potentials and a fit to DFT's volumes"}, "ground_state": {"method": "r²SCAN+rVV10", "program": "our DFT code", "energy_above_hull_meV_per_atom": 0, "magnetic_order": "antiferromagnetic"}, "notes_on_the_results": {"notes": ["The remaining notes are on the crystal's structure and ground state.", "In r²SCAN+rVV10, a gap as narrow as this crystal's is often half the real one, or less."]}, "run_times": {"this_property": ["Our DFT code, r²SCAN+rVV10 single point with Bader charges (5 atoms, 243 k-points, spin-polarised): 4.0 min on 4 vCPUs (Intel Xeon)."]}}